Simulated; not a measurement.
{"material": "Pm-3m TaIr₃(110) on Pnnm CaBr₂(010)", "family": "metals on semiconductors and insulators", "design": {"substrate": "CaBr2", "film": "TaIr3", "fit": 1}, "method": "One abrupt interface between two stoichiometric slabs in vacuum, at 0 K, with the film strained to the substrate. Indices are on the axes of each space group's standard setting. Each crystal was relaxed beforehand in r²SCAN+rVV10 in VASP. The learned potential PET-MAD ranked its faces and endings, and with D3 chose the arrangement, and but for magnetic metals and some other magnets set the film's thinning and inner displacements and each slab's far face, which DFT holds as they are. r²SCAN+rVV10 in our DFT code (PAW, 480 eV, dipole correction) relaxed up to 6 Å on each side of the interface, and the same atoms of each slab alone, for up to three pairs of endings. The values are those of the pair with the highest work of separation less the cost of its two cuts, which is the potential's less what the bare slabs gain in DFT. Band edges are those of the unstrained bulk crystals in HSE06, plus any spin–orbit shift from r²SCAN in VASP, lined up by the atoms' potentials in each slab's middle, and followed to the interface along any field there.", "check_against_measurements": {"summary": "The barriers were compared with published measurements on 249 pairs, whatever face was measured and with a pair's two barriers related by its measured gap, and were 0.45 eV off for electrons and 0.53 for holes (root mean square), with the largest misses on wide gaps. Their differences between two substrates under one metal beat predicting none, though for electrons only narrowly without the gaps of over 5 eV, but those between two metals on one substrate didn't: they were 0.44 eV off against 0.38, though 70% of those measured at 0.2 eV or more had the right sign. The works were compared with those of 62 pairs, mostly from liquid drops on ceramics or glass and then raised by 28% (the median by which the solid metals' calculated surface energies exceed their liquids' measured surface tensions), and were 0.76 J/m² too high on average, most of all on nitrides, SiC and diamond, and their differences were worse than predicting none (1.04 against 0.54 J/m²). The dipole is unchecked. Where two metals' barriers were calculated to differ by 0.65 eV or more, the measured difference was typically a third of that, so a ranking of metals is the calculation's, and may not hold in real contacts. The 25 electron barriers that were calculated at 0.6 eV or less, with 1.5 eV or more for holes, were 0.5 eV too low on average. About a fifth of the library was added after this comparison: most of its magnets, ordered alloys and semimetals, every crystal of over 24 atoms, and those with Pr, Nd or a noble gas. Eleven electron barriers with those metals, seven of them Cr's, were then 0.77 eV off, or 0.43 without Cr on BN, which was 2.2 eV too low. Three more were stopped unfinished.", "properties": {"electron barrier": {"bar": "missed, with an error in a change of substrate of 0.63 eV, against a bar of 0.40 and 1.31 for predicting no change", "least_change_taken_as_resolved": "0.65 eV"}, "hole barrier": {"bar": "missed, with an error in a change of substrate of 0.80 eV, against a bar of 0.40 and 1.71 for predicting no change", "least_change_taken_as_resolved": "0.8 eV"}}, "failed": {"a barrier's change between two metals on one substrate": "an error of 0.44 eV, against a bar of 0.40 and 0.38 for predicting no change", "work of separation": "an error in a change of 1.04 J/m², against a bar of 0.45 and 0.54 for predicting no change"}}, "known_limit": "Against measurements of liquid metals on crystals with a gap, this method's works of separation did worse than predicting no change. They are those of ideal, clean faces, and can be many times the measured ones, above all on diamond, SiC and nitrides.", "warnings": ["Nothing tests how far the two crystals would react in time, or whether this interface could be grown. Other faces, endings or oxygen contents can give very different values."], "caution": "Some of these results are doubtful; see the notes after them.", "substrate": {"formula": "CaBr2", "space_group": "Pnnm", "lattice_lengths_A": [6.596, 6.896, 4.333], "face": "(010)", "cells_in_the_ending": 1, "outer_planes_before_relaxing": "Br, Ca at 1.2 Å, Br at 2.4 Å", "on_the_relaxed_bare_face": "each element's outermost atom lies at a depth of 0.0 Å for Br and 1.3 Å for Ca", "hse06_gap_eV": 5.89, "r2scan_rvv10_gap_without_spin_orbit_coupling_eV": 5.06, "spin_orbit_coupling_included": true, "bare_ionisation_energy_eV": 8.03, "bare_electron_affinity_eV": 2.15}, "film": {"formula": "TaIr3", "space_group": "Pm-3m", "lattice_lengths_A": [3.886, 3.886, 3.886], "face": "(110)", "cells_in_the_ending": 1, "outer_planes_before_relaxing": "Ir₂, TaIr at 1.4 Å, Ir₂ at 2.7 Å", "on_the_relaxed_bare_face": "each element's outermost atom lies at a depth of 0.0 Å for Ir and 1.2 Å for Ta", "note": "The lattice lengths are the unstrained crystal's, and the bare levels the strained film's.", "bare_work_function_eV": 4.64}, "fit": "4 cells of TaIr₃(110) on 3 of CaBr₂(010), with [001] along [101], in 85.7 Å² and 134 atoms; the film is strained by +3.9% and −3.4% in the plane and +0.1% along its normal", "values": {"electron_barrier_eV": 2.8, "hole_barrier_eV": 3.09, "work_of_separation_J_per_m2": 0.89, "shortest_distance_across_A": 2.49, "interface_dipole_eV": -0.3}, "standard_errors": {}, "definitions": {"electron_barrier_eV": "The substrate's conduction edge less the Fermi level.", "hole_barrier_eV": "The Fermi level less the substrate's valence edge.", "work_of_separation_J_per_m2": "The energy to part the interface into two relaxed slabs, with the film still strained.", "shortest_distance_across_A": "The shortest distance between an atom of the substrate and one of the film.", "interface_dipole_eV": "How far joining raises the film's levels against the substrate's, from where a common vacuum level puts them."}, "search": ["the learned potential PET-MAD, with D3's dispersion, relaxed 32 placings of 2 pairs of endings, and has a work of separation of 0.94 J/m² for this one", "CaBr₂ ends, before relaxing and in one cell of its face, in Br, Ca at 1.2 Å, Br at 2.4 Å", "TaIr₃ ends, before relaxing and in one cell of its face, in Ir₂, TaIr at 1.4 Å, Ir₂ at 2.7 Å"], "other_endings": ["in the same DFT with TaIr₃ ending in TaIr, Ir₂ at 1.4 Å, TaIr at 2.7 Å, which ranks 0.23 J/m² behind: electron barrier 2.63 eV, hole barrier 3.25 eV, dipole −0.68 eV and work of separation 0.65 J/m², with a bare work function of 4.10 eV for TaIr₃ and Ir–Br nearest across (its joined cell's furthest atom, of Br, moved 0.96 Å)"], "bonding": "shortest distance across 2.49 Å (Ir–Br, the film's atom first); contacts within 1.17 times their covalent radii and 0.7 Å of both atoms' shortest: Ir–Br 7.0 per nm² at 2.49–2.74 Å, Ir–Ca 4.7 per nm² at 2.81–3.16 Å, Ta–Br 1.2 per nm² at 3.30 Å", "structure": {"cell_A": [[4.333, 6.596, 0.0], [-8.666, 6.596, 0.0], [0.0, 0.0, 48.0]], "symbols": "Br Ca Br Br Ca Br Br Ca Br Br Ca Br Br Ca Br Br Ca Br Br Ca Br Br Ca Br Br Ca Br Br Ca Br Br Ca Br Br Ca Br Br Ca Br Br Ca Br Br Ca Br Br Ca Br Br Ca Br Br Ca Br Ta Ir Ir Ir Ta Ir Ir Ir Ta Ir Ir Ir Ta Ir Ir Ir Ta Ir Ir Ir Ta Ir Ir Ir Ta Ir Ir Ir Ta Ir Ir Ir Ta Ir Ir Ir Ta Ir Ir Ir Ta Ir Ir Ir Ta Ir Ir Ir Ta Ir Ir Ir Ta Ir Ir Ir Ta Ir Ir Ir Ta Ir Ir Ir Ta Ir Ir Ir Ta Ir Ir Ir Ta Ir Ir Ir Ta Ir Ir Ir", "substrate_atoms": 54, "positions_from_the_learned_potential_A": [[-4.33, 11.15, 7.37], [-2.16, 9.94, 8.68], [-4.33, 8.19, 9.65], [-6.5, 4.98, 11.01], [-4.33, 6.59, 12.04], [-2.17, 8.08, 13.23], [-4.33, 11.38, 14.28], [-2.17, 9.89, 15.48], [-4.33, 8.41, 16.68], [-6.5, 5.11, 17.73], [-4.33, 6.6, 18.93], [-2.17, 8.08, 20.13], [-4.33, 11.38, 21.18], [-2.14, 9.95, 22.37], [-4.26, 8.34, 23.36], [-6.27, 5.35, 24.56], [-4.42, 7.25, 25.98], [-1.9, 8.87, 26.3], [0.01, 4.56, 7.37], [2.17, 3.35, 8.68], [0.0, 1.6, 9.65], [2.17, 4.98, 11.01], [-4.33, 13.19, 12.04], [-6.5, 8.08, 13.23], [-0.0, 4.78, 14.28], [-6.5, 9.89, 15.48], [0.0, 1.81, 16.68], [2.17, 5.11, 17.73], [0.0, 0.0, 18.93], [-6.5, 8.08, 20.13], [-0.0, 4.78, 21.18], [2.13, 3.27, 22.37], [-0.09, 1.69, 23.38], [2.21, 5.27, 24.48], [-4.17, 12.94, 26.0], [-6.82, 8.84, 26.14], [-4.33, 4.56, 7.37], [-2.16, 3.35, 8.68], [0.0, 8.19, 9.65], [-2.16, 4.98, 11.01], [0.0, 6.59, 12.04], [2.17, 8.08, 13.23], [-4.33, 4.78, 14.28], [-2.17, 3.3, 15.48], [-0.0, 8.41, 16.68], [-2.17, 5.11, 17.73], [-0.0, 6.6, 18.93], [2.17, 8.08, 20.13], [-4.33, 4.78, 21.18], [-2.18, 3.2, 22.31], [0.0, 8.27, 23.46], [-2.56, 5.02, 25.79], [-0.04, 6.48, 25.88], [-1.98, 1.61, 26.64], [-0.79, 5.59, 40.6], [-2.95, 7.24, 40.63], [1.37, 6.42, 39.46], [-0.78, 8.06, 39.46], [-2.95, 7.24, 38.01], [-0.79, 5.59, 38.02], [-0.78, 8.07, 36.63], [1.38, 6.42, 36.63], [-0.79, 5.59, 35.25], [-2.95, 7.24, 35.25], [1.38, 6.42, 33.88], [-0.79, 8.07, 33.88], [-2.95, 7.25, 32.48], [-0.79, 5.59, 32.5], [-0.78, 8.04, 31.15], [1.38, 6.42, 31.15], [-0.77, 5.61, 29.62], [-2.97, 7.24, 29.8], [1.45, 6.45, 28.44], [-0.81, 8.06, 28.48], [-5.12, 8.89, 40.6], [1.38, 3.94, 40.63], [-2.96, 9.72, 39.46], [-5.11, 11.36, 39.46], [1.38, 3.94, 38.01], [-5.12, 8.89, 38.02], [-5.12, 11.37, 36.63], [-2.96, 9.72, 36.63], [-5.12, 8.89, 35.25], [1.38, 3.95, 35.25], [-2.95, 9.72, 33.88], [-5.12, 11.37, 33.88], [1.38, 3.94, 32.47], [-5.12, 8.9, 32.51], [-5.13, 11.37, 31.17], [-2.95, 9.72, 31.14], [-5.13, 8.89, 29.71], [1.35, 3.98, 29.74], [-2.98, 9.7, 28.47], [-5.06, 11.34, 28.5], [-2.95, 2.29, 40.6], [-5.12, 3.94, 40.63], [-0.8, 3.13, 39.46], [-2.94, 4.76, 39.46], [-5.12, 3.94, 38.01], [-2.95, 2.29, 38.02], [-2.95, 4.77, 36.63], [-0.79, 3.12, 36.63], [-2.95, 2.3, 35.25], [-5.12, 3.95, 35.25], [-0.79, 3.12, 33.88], [-2.95, 4.77, 33.88], [-5.11, 3.94, 32.47], [-2.95, 2.3, 32.5], [-2.94, 4.78, 31.11], [-0.78, 3.12, 31.15], [-2.97, 2.29, 29.72], [-5.1, 3.95, 29.78], [-0.84, 3.05, 28.49], [-2.94, 4.84, 28.41], [-7.29, 5.59, 40.6], [-0.78, 0.64, 40.63], [-5.13, 6.42, 39.46], [-7.28, 8.06, 39.46], [-0.79, 0.65, 38.01], [-7.29, 5.59, 38.02], [-7.28, 8.07, 36.63], [-5.12, 6.42, 36.63], [-7.28, 5.59, 35.25], [-0.79, 0.65, 35.25], [-5.12, 6.42, 33.88], [-7.29, 8.07, 33.88], [-0.79, 0.66, 32.48], [-7.28, 5.59, 32.52], [-7.28, 8.06, 31.16], [-5.11, 6.41, 31.2], [-7.31, 5.59, 29.69], [-0.75, 0.64, 29.82], [-5.16, 6.4, 28.55], [-7.26, 8.08, 28.48]], "relaxed_positions_A": [[-4.33, 11.15, 7.37], [-2.16, 9.94, 8.68], [-4.33, 8.19, 9.65], [-6.5, 4.98, 11.01], [-4.33, 6.59, 12.04], [-2.17, 8.08, 13.23], [-4.33, 11.38, 14.28], [-2.17, 9.89, 15.48], [-4.33, 8.41, 16.68], [-6.5, 5.11, 17.73], [-4.33, 6.6, 18.93], [-2.17, 8.08, 20.13], [-4.33, 11.38, 21.18], [-2.14, 9.97, 22.39], [-4.27, 8.35, 23.38], [-6.3, 5.37, 24.54], [-4.45, 7.3, 26.01], [-1.9, 8.86, 26.3], [0.01, 4.56, 7.37], [2.17, 3.35, 8.68], [0.0, 1.6, 9.65], [2.17, 4.98, 11.01], [-4.33, 13.19, 12.04], [-6.5, 8.08, 13.23], [0.0, 4.78, 14.28], [-6.5, 9.89, 15.48], [0.0, 1.81, 16.68], [2.17, 5.11, 17.73], [0.0, 0.0, 18.93], [-6.5, 8.08, 20.13], [0.0, 4.78, 21.18], [2.13, 3.26, 22.38], [-0.1, 1.68, 23.34], [2.18, 5.26, 24.47], [-4.2, 12.91, 26.01], [-6.93, 8.83, 26.14], [-4.33, 4.56, 7.37], [-2.16, 3.35, 8.68], [0.0, 8.19, 9.65], [-2.16, 4.98, 11.01], [0.0, 6.59, 12.04], [2.17, 8.08, 13.23], [-4.33, 4.78, 14.28], [-2.17, 3.3, 15.48], [0.0, 8.41, 16.68], [-2.17, 5.11, 17.73], [0.0, 6.6, 18.93], [2.17, 8.08, 20.13], [-4.33, 4.78, 21.18], [-2.19, 3.23, 22.33], [-0.01, 8.26, 23.45], [-2.61, 5.03, 25.71], [-0.08, 6.44, 25.89], [-2.0, 1.56, 26.65], [-0.77, 5.58, 40.61], [-2.93, 7.23, 40.64], [1.39, 6.41, 39.47], [-0.76, 8.05, 39.46], [-2.94, 7.23, 38.02], [-0.77, 5.58, 38.03], [-0.77, 8.06, 36.64], [1.39, 6.41, 36.64], [-0.77, 5.58, 35.26], [-2.94, 7.23, 35.26], [1.4, 6.41, 33.89], [-0.77, 8.06, 33.89], [-2.93, 7.24, 32.5], [-0.77, 5.58, 32.52], [-0.76, 8.04, 31.16], [1.4, 6.42, 31.17], [-0.76, 5.61, 29.67], [-2.95, 7.23, 29.81], [1.47, 6.37, 28.46], [-0.8, 8.07, 28.5], [-5.1, 8.88, 40.61], [1.4, 3.93, 40.64], [-2.95, 9.71, 39.47], [-5.09, 11.35, 39.46], [1.4, 3.93, 38.02], [-5.1, 8.88, 38.03], [-5.1, 11.36, 36.64], [-2.94, 9.7, 36.64], [-5.1, 8.88, 35.26], [1.4, 3.93, 35.26], [-2.94, 9.71, 33.89], [-5.1, 11.35, 33.89], [1.39, 3.93, 32.49], [-5.1, 8.88, 32.53], [-5.12, 11.35, 31.19], [-2.94, 9.7, 31.15], [-5.11, 8.87, 29.73], [1.38, 3.97, 29.76], [-3.0, 9.69, 28.48], [-5.04, 11.33, 28.53], [-2.94, 2.28, 40.61], [-5.1, 3.93, 40.64], [-0.78, 3.11, 39.47], [-2.93, 4.75, 39.46], [-5.1, 3.93, 38.02], [-2.94, 2.28, 38.03], [-2.94, 4.76, 36.64], [-0.77, 3.11, 36.64], [-2.94, 2.28, 35.26], [-5.1, 3.93, 35.26], [-0.77, 3.11, 33.89], [-2.94, 4.76, 33.89], [-5.1, 3.92, 32.48], [-2.93, 2.29, 32.51], [-2.92, 4.76, 31.14], [-0.76, 3.12, 31.16], [-2.96, 2.27, 29.73], [-5.09, 3.93, 29.78], [-0.79, 3.05, 28.5], [-2.9, 4.82, 28.43], [-7.27, 5.58, 40.61], [-0.77, 0.63, 40.64], [-5.11, 6.41, 39.47], [-7.26, 8.05, 39.46], [-0.77, 0.63, 38.02], [-7.27, 5.58, 38.03], [-7.27, 8.06, 36.64], [-5.11, 6.41, 36.64], [-7.27, 5.58, 35.26], [-0.77, 0.64, 35.26], [-5.1, 6.41, 33.89], [-7.27, 8.06, 33.89], [-0.76, 0.64, 32.49], [-7.27, 5.57, 32.53], [-7.26, 8.04, 31.17], [-5.09, 6.41, 31.22], [-7.28, 5.56, 29.75], [-0.74, 0.64, 29.81], [-5.14, 6.36, 28.57], [-7.21, 8.06, 28.49]], "largest_force_eV_per_A": 0.03}, "notes_on_the_results": {"warnings": ["The joined cell has rearranged, moving an atom of Br in CaBr₂ by 1.2 Å, and another search could end elsewhere."]}, "run_times": ["structure search with the learned potential PET-MAD and D3 (134 atoms): 199 s on 16 vCPUs (AMD EPYC).", "r²SCAN+rVV10 potentials and edges of a bulk crystal in our DFT code (6 atoms): 4 s on 16 vCPUs (AMD EPYC).", "HSE06 band edges of a bulk crystal in our DFT code (6 atoms): 7 s on 16 vCPUs (AMD EPYC).", "r²SCAN+rVV10 relaxation of a slab in our DFT code, 5 runs (54 to 134 atoms): 29 to 339 s each on 16 vCPUs (Intel Xeon).", "r²SCAN+rVV10 single point of a slab in our DFT code, 2 runs (134 atoms): 248 to 271 s each on 60 vCPUs (AMD EPYC).", "r²SCAN+rVV10 single point of a slab in our DFT code, 3 runs (54 to 80 atoms): 90 to 134 s each on 16 vCPUs (Intel Xeon)."]}